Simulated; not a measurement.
{"subject": "a clean grain boundary", "material": "RuAl (CsCl type)", "boundary": "Σ17 (334)[1-10] symmetric tilt boundary", "method": "Plane-wave PAW DFT in our DFT code, at 0 K, without vibrations or spin–orbit coupling. The cell is a periodic bicrystal of 96 atoms, with two equivalent boundaries about 13 Å apart. r²SCAN relaxed its atoms (to 0.01 eV/Å, from a shaken start in place of the program's test for saddles) and its third vector, with the other two held at r²SCAN's bulk lattice. The boundary's energy is the bicrystal's excess over the perfect crystal, on the same k-points in the plane. The work of separation is the energy to part one boundary into two faces in the same repeat, so it has no plastic work and no larger reconstruction. The faces are as the cut leaves them, and may keep part of the boundary. r²SCAN relaxed the faces on a coarser mesh, and their energy is on the bicrystal's. The values in PBEsol and RPBE are single points on r²SCAN's structures, scaled evenly to each method's own bulk volume. The bicrystal's mesh has 60 k-points, a Gaussian smearing of 0.15 eV is extrapolated to none, and the smooth cutoff's middle is 450 eV in r²SCAN, 450 eV in PBEsol and 450 eV in RPBE. The search for lower electronic states was on for these energies.", "search": "Potentials only proposed the structures. 327 trials, many with annealing, varied the grains' slide and the boundary's number of atoms, in repeats of up to 2 coincidence cells, at the crystal's own composition. Most ran on the learned potential NEP89, and the learned potential PET-MAD ranked the best. The first two searches, which were independent, ended on the same energy. r²SCAN relaxed 4 candidates, and this is the lowest that ended soundly, or the simplest within 0.003 J/m² plus 0.7% of it. The cut is the weakest that the potential found among 73 flat and wavy ones, with the two weakest compared in r²SCAN.", "lab_check": "Our energies of conducting compounds' boundaries have no lab check, as we found no usable measurement.", "our_tests": "These are of samples from all our crystals. Of 62 boundaries searched again, about three times as long and from other seeds, 4 fell by 3 to 5% in energy and no other by over 1%. In 30, grains 1.7 times as thick changed the energy by 1.3% on average (at most 6.5%), and the excess volume by 0.03 Å (10% of its mean). Relaxing 13 again, with no symmetry and the program's own tolerances and test for saddles, left 12 within 0.5%, while one grain of the other transformed. On six, VASP's r²SCAN was within 3% of our DFT code's in the work of separation, and in the energy within 4%, or 0.003 J/m² for a twin of 0.02.", "doubts": ["Its work of separation is an upper bound, as a larger repeat or a further search may find a weaker cut."], "geometry": {"relation": "The upper grain is the lower one turned by 180° about the boundary's normal.", "disorientation_deg": 61.9, "lower_grain's_directions": {"x": "[1-10]", "y": "[22-3]"}, "r²SCAN_lattice_constants_A": [2.983, 2.983, 2.983], "in_series": ["symmetric tilt about [1-10], at 93.4° (the tilt angle, which is 0° on (001))"]}, "boundary_energy_J_m2": {"r²SCAN": 1.644, "PBEsol": 1.637, "RPBE": 1.461}, "work_of_separation_J_m2": {"r²SCAN": 4.07, "PBEsol": 4.36, "RPBE": 3.47}, "agreement": "The methods agree on the sign of the boundary's energy, and span 11% of r²SCAN's value. The methods agree on the sign of the work of separation, and span 22% of r²SCAN's value.", "r²SCAN_form": {"about": "A bond joins unlike atoms within 3.23 Å, so any between like atoms go uncounted. An atom is disturbed if its nearest shells, of twelve or more atoms, lie, as a root mean square, over a tenth of the shortest bond from their places in either grain. A hole's radius is the distance from its middle to the nearest nucleus. Counts are for one boundary.", "excess_volume_A3_per_A2": 0.33, "repeat_in_coincidence_cells": 1, "repeat's_area_A2": 51.9, "the_boundary's_plane_is": "a mirror", "disturbed_atoms_per_nm2": 30.8, "net_bonds_missing_per_nm2": 11.6, "bonds_cut_in_separation_per_nm2": 27.0, "shortest_distances_A": {"bicrystal": {"Al–Al": 2.44, "Al–Ru": 2.39, "Ru–Ru": 2.29}, "bulk": {"Al–Al": 2.98, "Al–Ru": 2.58, "Ru–Ru": 2.98}}, "roomiest_hole's_radius_A": {"bicrystal": 2.13, "bulk": 1.67}}, "r²SCAN_sites": {"about": "The 12 most disturbed of the boundary's unlike sites, and then the bulk's.", "columns": ["element", "height_over_the_boundary_A", "in_each_repeat", "bonds", "shortest_bond_A", "mean_bond_A", "voronoi_volume_A3"], "rows": [["Ru", 0.0, 1, 9, 2.55, 2.76, 15.9], ["Al", 0.0, 1, 9, 2.56, 2.74, 16.2], ["Ru", 0.0, 1, 7, 2.54, 2.63, 13.9], ["Al", 0.0, 1, 7, 2.43, 2.58, 14.0], ["Al", 1.22, 2, 7, 2.39, 2.56, 12.8], ["Ru", 1.15, 2, 7, 2.54, 2.62, 13.3], ["Ru", 1.27, 2, 7, 2.54, 2.67, 14.2], ["Al", 1.39, 2, 7, 2.46, 2.63, 14.2], ["Al", 1.99, 2, 7, 2.5, 2.55, 14.6], ["Ru", 1.85, 2, 7, 2.45, 2.55, 14.3], ["Al", 2.52, 2, 8, 2.53, 2.6, 13.4], ["Al", 3.66, 2, 8, 2.47, 2.58, 13.2], ["Ru", "bulk", null, 8, 2.58, 2.58, 13.3], ["Al", "bulk", null, 8, 2.58, 2.58, 13.3]]}, "r²SCAN_other_forms": [{"repeat_in_coincidence_cells": 1, "boundary_energy_J_m2": 1.649, "excess_volume_A3_per_A2": 0.28}, {"repeat_in_coincidence_cells": 2, "boundary_energy_J_m2": 1.672, "excess_volume_A3_per_A2": 0.33}], "r²SCAN_structure": {"about": "The relaxed bicrystal, in Cartesian Å. One boundary lies at z = 12.61, and the other at about 0.", "cell": [[4.219, 0.0, 0.0], [0.0, 12.299, 0.0], [0.0, 0.0, 25.22]], "atoms": ["Al 3.16 8.40 0.00", "Al 1.05 4.77 0.00", "Ru 1.05 2.21 0.00", "Ru 3.16 10.95 0.00", "Ru 1.05 7.27 1.15", "Al 3.16 1.06 1.22", "Ru 3.16 3.60 1.27", "Al 1.05 9.87 1.39", "Ru 1.05 12.28 1.85", "Al 3.16 6.09 1.99", "Ru 3.16 8.66 2.41", "Al 1.05 2.51 2.52", "Ru 1.05 5.04 2.82", "Al 3.16 11.19 2.92", "Ru 3.16 1.45 3.58", "Al 1.05 7.62 3.66", "Al 3.16 3.99 3.95", "Ru 1.05 10.13 3.96", "Al 1.05 0.34 4.48", "Ru 3.16 6.50 4.51", "Ru 1.05 2.89 5.02", "Al 3.16 9.05 5.02", "Al 1.05 5.42 5.50", "Ru 3.16 11.58 5.53", "Al 3.16 1.81 6.10", "Ru 1.05 7.96 6.11", "Ru 3.16 4.34 6.50", "Al 1.05 10.49 6.51", "Ru 1.05 0.72 7.08", "Al 3.16 6.88 7.11", "Al 1.05 3.25 7.59", "Ru 3.16 9.41 7.59", "Ru 1.05 5.80 8.10", "Al 3.16 11.96 8.13", "Ru 3.16 2.17 8.65", "Al 1.05 8.31 8.66", "Al 3.16 4.68 8.95", "Ru 1.05 10.85 9.03", "Al 1.05 1.11 9.69", "Ru 3.16 7.25 9.79", "Al 3.16 9.79 10.09", "Ru 1.05 3.64 10.20", "Al 1.05 6.21 10.62", "Ru 3.16 0.02 10.76", "Al 3.16 2.43 11.22", "Ru 1.05 8.70 11.34", "Al 1.05 11.24 11.39", "Ru 3.16 5.03 11.46", "Al 1.05 3.90 12.61", "Al 3.16 7.53 12.61", "Ru 3.16 10.09 12.61", "Ru 1.05 1.34 12.61", "Ru 3.16 5.03 13.76", "Al 1.05 11.24 13.83", "Ru 1.05 8.70 13.88", "Al 3.16 2.43 14.00", "Ru 3.16 0.02 14.46", "Al 1.05 6.21 14.60", "Ru 1.05 3.64 15.02", "Al 3.16 9.79 15.13", "Ru 3.16 7.25 15.43", "Al 1.05 1.11 15.53", "Ru 1.05 10.85 16.19", "Al 3.16 4.68 16.27", "Al 1.05 8.31 16.56", "Ru 3.16 2.17 16.57", "Al 3.16 11.96 17.09", "Ru 1.05 5.80 17.12", "Ru 3.16 9.41 17.63", "Al 1.05 3.25 17.63", "Al 3.16 6.88 18.11", "Ru 1.05 0.72 18.14", "Al 1.05 10.49 18.71", "Ru 3.16 4.34 18.72", "Ru 1.05 7.96 19.11", "Al 3.16 1.81 19.12", "Ru 3.16 11.58 19.69", "Al 1.05 5.42 19.72", "Al 3.16 9.05 20.20", "Ru 1.05 2.89 20.20", "Ru 3.16 6.50 20.71", "Al 1.05 0.34 20.74", "Ru 1.05 10.13 21.26", "Al 3.16 3.99 21.27", "Al 1.05 7.62 21.56", "Ru 3.16 1.45 21.64", "Al 3.16 11.19 22.30", "Ru 1.05 5.04 22.40", "Al 1.05 2.51 22.70", "Ru 3.16 8.66 22.81", "Al 3.16 6.09 23.23", "Ru 1.05 12.28 23.37", "Al 1.05 9.87 23.83", "Ru 3.16 3.60 23.95", "Al 3.16 1.06 24.00", "Ru 1.05 7.27 24.07"]}, "notes_on_the_results": {"doubts": ["In r²SCAN and RPBE the cleaved cell is spin-polarised."]}, "run_times": ["search for the boundary's low forms, on the learned potential NEP89 (in LAMMPS) and the learned potential PET-MAD, 2 runs: 371 to 422 s each on 16 vCPUs (AMD EPYC).", "r²SCAN relaxation of the bulk, in our DFT code (2 atoms): 21 s on 16 vCPUs (AMD EPYC).", "r²SCAN relaxation of one form of the boundary, with single points of it and of the perfect crystal, in our DFT code, 3 runs (96 atoms): 250 to 382 s each on 16 vCPUs (AMD EPYC, Intel Xeon).", "r²SCAN relaxation of one form of the boundary, with single points of it and of the perfect crystal, in our DFT code (188 atoms): 444 s on 32 vCPUs (Intel Xeon).", "r²SCAN single points of the bicrystal and the perfect crystal, in our DFT code, 2 runs (96 atoms): 1,146 to 1,465 s each on 16 vCPUs (AMD EPYC).", "search for the weakest cut, on the learned potential PET-MAD (96 atoms): 98 s on 16 vCPUs (AMD EPYC).", "r²SCAN relaxation and single point of the cleaved cell, in our DFT code, 2 runs (96 atoms): 1,723 to 2,533 s each on 32 vCPUs (AMD EPYC).", "PBEsol relaxation of the bulk, in our DFT code (2 atoms): 11 s on 16 vCPUs (AMD EPYC).", "PBEsol single points of the bicrystal and the perfect crystal, in our DFT code (96 atoms): 344 s on 16 vCPUs (AMD EPYC).", "PBEsol single point of the cleaved cell, in our DFT code (96 atoms): 652 s on 32 vCPUs (AMD EPYC).", "RPBE relaxation of the bulk, in our DFT code (2 atoms): 16 s on 16 vCPUs (AMD EPYC).", "RPBE single points of the bicrystal and the perfect crystal, in our DFT code (96 atoms): 450 s on 16 vCPUs (AMD EPYC).", "RPBE single point of the cleaved cell, in our DFT code (96 atoms): 474 s on 32 vCPUs (AMD EPYC).", "r²SCAN single points of the bicrystal and the perfect crystal, in our DFT code (188 atoms): 2,557 s on 32 vCPUs (Intel Xeon)."]}